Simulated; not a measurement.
{"series": "Thermal ALD on tetragonal MoSi₂(110) with SiH4 and then H2", "what_changes": "the metal's precursor", "about": "These values are gathered from the members' own records, and the series may have further members that aren't given here. A pair of members is compared in the methods that have both. The methods disagree on it if two put it in opposite orders, each by more than any stated margin, and it's otherwise too close to tell if one is within that margin. Signs are counted likewise. A percentage is null where the mean size is within the margin. Agreement between methods doesn't show that they're right.", "quantities": [{"quantity": "the lowest temperature at which the film grows, limited or not, in K", "methods_and_checks": ["Our own mean-field simulations of thermal ALD on one face of the film, every 25 °C from 50 to 650 °C, with rate constants from plane-wave DFT: rev-vdW-DF2's structures and vibrations, and each functional's single points. Doses are 10 Pa of the precursor for 2 s and 100 Pa of each co-reactant for 10 s. optB88-vdW is close kin to rev-vdW-DF2, and RPBE has no dispersion, which can give a molecule a false barrier to landing. The model has only the film's own surface and buries free carbon only where a quantity says so, so it can miss the decomposition that ends a real window. It assumes that by-products never return, so that an uphill cycle can run, that a dose of Si or B limits itself, and that just one layer of a compound film can react in a cycle, and mixes freely. It also assumes that H and a co-reactant's own species don't crowd the precursor's, though in DFT's layers they do. Many windows rest on that, so a note gives rev-vdW-DF2's value with shared crowding where it differs. Each cycle has its own list of steps, whose choice can change a carbon-bearing precursor's growth hundreds of times, and decide whether there is any. A full layer can jam, since a step's products need their whole size in it, which can give a false lack of growth. Growth can be very sensitive to those sizes: making one residue 7% smaller cut one cycle's a hundredfold, and giving fragments that differ only in H their own sizes, in place of one, moved some onsets by over 200 K, in several functionals alike. Growth counts as the film's where it's near its composition, the precursor doesn't go on depositing with its residues, and no one foreign solid stays favoured, with over one atom a nm² of its foreign elements on the face, through all the doses (in unlimited growth, the precursor's) of the last cycle, or of most of the last ones where they swing. One usually is after some dose, so a real film may be impure. Growth doesn't count as self-limited where a longer dose of the precursor, or of a co-reactant with Al or Zn, was found to raise the deposit steeply, to several layers. All four functionals put every checked deposition from a halide, a carbonyl or RuO4 too far uphill, by about half of its enthalpy's mean size, so a lack of growth, or etching, may be false even where they agree. This model missed our pass mark against published processes (70% of each outcome right, and temperatures within 50 K, better than guessing their median and 75% in order). So did an earlier version, whose cases guided its changes. It ran at its own doses, on flat faces, and is fitted to no case, but wasn't built blind to any. Growth counted, self-limited or not, at any temperature that the paper tried, unless one foreign solid stayed favoured. The figures are rev-vdW-DF2's. Its new cases are too few for a pass. Of 6 processes that grew the metal, it grew it in 3, but all of those are just old cases with one more dose. In 6 that grew an oxide or a nitride, it grew no metal, but nothing else either. For 7 precursors, its temperatures of decomposition were a mean 219 K from the published ones (42% of the absolute temperature; +162 K with its sign), or 120 K (23%; +40 K) if their carbon can become graphite, against 85 K for guessing their median. Many of the published ones are only upper bounds, and one is disputed. On the old cases, which are no test of the changes, it grew the metal in 19 of the 24 that did (RPBE in 4, and rev-vdW-DF2 in 2 if every adsorbate crowds every other), and wrongly in 3 of the 11 that didn't. It was off by 78 K (16%; +58 K) in 18 lowest reported temperatures of growth, against 47 K for guessing, and by 267 K (50%; +255 K) in 8 of decomposition, or 126 K (24%; +37 K) with graphite, against 86 K. Temperatures outside 50 to 650 °C count as those ends, and without graphite 9 of the 15 precursors didn't decompose below 650 °C. Most of the processes that grew the metal burn the ligands of Ru, Rh or Ir, and none confirms the model's growth from a chloride, or of a silicide or an aluminide. The model also missed our pass mark on published processes for Co, Cu, Ni, Pt, W and four nitrides, with no silicide or aluminide among them. They were listed beforehand, but the model was then changed after runs on closely related cycles, and a few weren't calculated. In rev-vdW-DF2 it grew the metal in 13 of 15 that did (7 if every adsorbate crowds every other, and 4 in RPBE), though two of those were only a Cu precursor's own decomposition. The count stayed at 13 until more of nitrogen's steps were added, which made it 14, but that came after these results had been seen, so the gain is no test. It grew the metal in just 2 of 12 more that had been set aside as poorer tests. It grew a conducting nitride in 2 of 10 that did, and only from 450 °C. Of 28 that gave an oxide, another nitride or nothing, it wrongly grew the conductor in 11 (4 with that crowding), and nothing in 14. With O₂ or O₃ as the only co-reactant, all 12 processes of Co, Cu, Ni and W really gave oxides, but it gave the metal in 7. It was off by a mean 122 K (23% of the absolute temperature; +89 K with its sign) in 11 lowest reported temperatures of growth, most of all on the nitrides, against 79 K for guessing their median. In 11 temperatures of decomposition, many only bounds and none on Cu or Ni, it was off by 264 K (51%; +264 K), or 135 K (26%; +84 K) with graphite, against 66 K. Those figures count as 650 °C the 2 that didn't grow below that, and the 7 that didn't decompose (1 with graphite)."], "members": [{"member": "Mo((CH3)3CN)2(N(CH3)2)2", "note": "None up to 923 K in rev-vdW-DF2, r²SCAN+rVV10, optB88-vdW and RPBE. The cycles already deposit from 648 K in rev-vdW-DF2 (solid Si3N4), 898 K in r²SCAN+rVV10 (solid Si3N4) and 673 K in optB88-vdW (solid Si3N4), and only the favouring of that solid keeps this from counting. How much of it would form wasn't calculated. Any metal from the precursor by itself grows at this compound face's rates, though it would soon cover the face, so such growth may be false. The precursor's carbon has no sink in the model's main runs, so any that stays shuts the face, and limits the growth by assumption. A lack of deposition by the precursor alone, or a window's upper end, is therefore no sign that it's stable. In the other limit, if its carbon can also become graphite with no barrier, which may be too easy, the precursor alone first goes on depositing at 400 °C in rev-vdW-DF2. Only bare C atoms and chains become graphite, so any other fragments can jam the face, and delay that by over 100 K. Near or below the simulated amounts of N*, DFT's layers rebuild the face or react, so their saturation is unsure, and a real face may go on reacting."}, {"member": "Mo(C6H6)2", "note": "None up to 923 K in optB88-vdW and RPBE. The cycles already deposit from 448 K in rev-vdW-DF2 (solid SiC), 498 K in r²SCAN+rVV10 (solid SiC) and 523 K in optB88-vdW (solid SiC), and only the favouring of that solid keeps this from counting. How much of it would form wasn't calculated. The model keeps such atoms on top, for another dose to remove, so a real film may be less pure, or that solid. The precursor's carbon has no sink in the model's main runs, so any that stays shuts the face, and limits the growth by assumption. A lack of deposition by the precursor alone, or a window's upper end, is therefore no sign that it's stable. In the other limit, if its carbon can also become graphite with no barrier, which may be too easy, the precursor alone first goes on depositing at 475 °C in rev-vdW-DF2. Only bare C atoms and chains become graphite, so any other fragments can jam the face, and delay that by over 100 K. ", "rev-vdW-DF2": 548.0, "r²SCAN+rVV10": 523.0}, {"member": "Mo(CO)6", "note": "None up to 923 K in rev-vdW-DF2, r²SCAN+rVV10, optB88-vdW and RPBE. The cycles already deposit from 498 K in rev-vdW-DF2 (solid SiC), 498 K in r²SCAN+rVV10 (solid SiO2) and 498 K in optB88-vdW (solid C), and only the favouring of that solid keeps this from counting. How much of it would form wasn't calculated. Any metal from the precursor by itself grows at this compound face's rates, though it would soon cover the face, so such growth may be false. The precursor's carbon has no sink in the model's main runs, so any that stays shuts the face, and limits the growth by assumption. A lack of deposition by the precursor alone, or a window's upper end, is therefore no sign that it's stable. Only bare C atoms and chains become graphite, so any other fragments can jam the face, and delay that by over 100 K."}, {"member": "Mo(N(CH3)2)4", "note": "None up to 923 K in rev-vdW-DF2, r²SCAN+rVV10, optB88-vdW and RPBE. The cycles already deposit from 498 K in rev-vdW-DF2 (solid Si3N4), 523 K in r²SCAN+rVV10 (solid Si3N4) and 473 K in optB88-vdW (solid Si3N4), and only the favouring of that solid keeps this from counting. How much of it would form wasn't calculated. Any metal from the precursor by itself grows at this compound face's rates, though it would soon cover the face, so such growth may be false. The precursor's carbon has no sink in the model's main runs, so any that stays shuts the face, and limits the growth by assumption. A lack of deposition by the precursor alone, or a window's upper end, is therefore no sign that it's stable. Only bare C atoms and chains become graphite, so any other fragments can jam the face, and delay that by over 100 K. Growth counts as self-limited at 525 to 650 °C in rev-vdW-DF2; 525 to 650 °C in r²SCAN+rVV10; 475 to 650 °C in optB88-vdW, though it's unlimited at a lower temperature. Only thresholds tell the two apart, so it may still rise in step with the dose."}, {"member": "Mo(PF3)6", "note": "None up to 923 K in rev-vdW-DF2, r²SCAN+rVV10, optB88-vdW and RPBE."}, {"member": "MoBr4", "note": "With shared crowding, 648 K. Any metal from the precursor by itself grows at this compound face's rates, though it would soon cover the face, so such growth may be false. That rate is an upper bound, and the pressure can be several powers of ten off, so any etching, onset or end of growth there is unsure.", "rev-vdW-DF2": 623.0, "r²SCAN+rVV10": 648.0, "optB88-vdW": 623.0, "RPBE": 473.0}, {"member": "MoCl4", "note": "With shared crowding, 523 K. That rate is an upper bound, and the pressure can be several powers of ten off, so any etching, onset or end of growth there is unsure. At 175 °C in rev-vdW-DF2; 175 °C in optB88-vdW the cycles don't settle, but swing, and their mean is given. Such swings need the model's uniform layer, and may not be real.", "rev-vdW-DF2": 398.0, "r²SCAN+rVV10": 473.0, "optB88-vdW": 398.0, "RPBE": 423.0}, {"member": "MoCl5", "note": "None up to 923 K in RPBE. With shared crowding, 473 K. The model keeps such atoms on top, for another dose to remove, so a real film may be less pure, or that solid. MoCl4 leaves as fast as its vapour pressure in the model allows at 50 to 75 °C in optB88-vdW. That rate is an upper bound, and the pressure can be several powers of ten off, so any etching, onset or end of growth there is unsure. In rev-vdW-DF2 at 100 to 400 °C a dose converts or removes nearly all of the main solid in the one layer within reach, so with a deeper reach it might go on.", "rev-vdW-DF2": 423.0, "r²SCAN+rVV10": 748.0, "optB88-vdW": 523.0}, {"member": "MoF5", "note": "Perhaps lower in optB88-vdW. With shared crowding, 398 K. Any metal from the precursor by itself grows at this compound face's rates, though it would soon cover the face, so such growth may be false. That rate is an upper bound, and the pressure can be several powers of ten off, so any etching, onset or end of growth there is unsure. At 75 °C in rev-vdW-DF2 the cycles don't settle, but swing, and their mean is given. Such swings need the model's uniform layer, and may not be real. In rev-vdW-DF2 at 175 to 400 °C a dose converts or removes nearly all of the main solid in the one layer within reach, so with a deeper reach it might go on.", "rev-vdW-DF2": 348.0, "r²SCAN+rVV10": 398.0, "optB88-vdW": 323.0, "RPBE": 398.0}, {"member": "MoF6", "note": "Perhaps lower in optB88-vdW. At 250 °C rev-vdW-DF2 favours solid MoF3 after MoF6, by 0.34 eV an atom. The model keeps such atoms on top, for another dose to remove, so a real film may be less pure, or that solid. MoF4 or MoF5 leaves as fast as its vapour pressure in the model allows at 125 °C in rev-vdW-DF2; 50 °C in r²SCAN+rVV10; 50 °C in optB88-vdW. That rate is an upper bound, and the pressure can be several powers of ten off, so any etching, onset or end of growth there is unsure. In rev-vdW-DF2 at 100 to 400 °C a dose converts or removes nearly all of the main solid in the one layer within reach, so with a deeper reach it might go on. Near or below the simulated amounts of F*, DFT's layers rebuild the face or react, so their saturation is unsure, and a real face may go on reacting.", "rev-vdW-DF2": 348.0, "r²SCAN+rVV10": 523.0, "optB88-vdW": 323.0, "RPBE": 373.0}, {"member": "MoH2Cp2", "note": "None up to 923 K in rev-vdW-DF2, r²SCAN+rVV10 and optB88-vdW. The cycles already deposit from 798 K in rev-vdW-DF2 (solid SiC), 873 K in r²SCAN+rVV10 (solid SiC), 823 K in optB88-vdW (solid SiC) and 798 K in RPBE (solid C), and only the favouring of that solid keeps this from counting. How much of it would form wasn't calculated. As the precursor lands, a ligand already lets go of much of its hold on the metal, so its binding includes that, and its first barriers aren't those of the whole molecule. Whether a search finds such a form is partly chance, and can make similar precursors' binding differ by over 2 eV. The precursor's carbon has no sink in the model's main runs, so any that stays shuts the face, and limits the growth by assumption. A lack of deposition by the precursor alone, or a window's upper end, is therefore no sign that it's stable. In the other limit, if its carbon can also become graphite with no barrier, which may be too easy, the precursor alone first goes on depositing at 575 °C in rev-vdW-DF2. Only bare C atoms and chains become graphite, so any other fragments can jam the face, and delay that by over 100 K.", "RPBE": 873.0}, {"member": "MoI4", "note": "With shared crowding, none. Any metal from the precursor by itself grows at this compound face's rates, though it would soon cover the face, so such growth may be false. MoI3 leaves as fast as its vapour pressure in the model allows at 400 to 475 °C in rev-vdW-DF2; 425 to 575 °C in r²SCAN+rVV10; 425 to 500 °C in optB88-vdW. That rate is an upper bound, and the pressure can be several powers of ten off, so any etching, onset or end of growth there is unsure. In rev-vdW-DF2 MoI4's dose is over 10,000 times its vapour pressure at 50 to 75 °C, so it would probably just condense there. The model doesn't let it, so any growth there may be false.", "rev-vdW-DF2": 623.0, "r²SCAN+rVV10": 698.0, "optB88-vdW": 623.0, "RPBE": 498.0}, {"member": "MoO2Br2", "note": "None up to 923 K in r²SCAN+rVV10. The cycles already deposit from 548 K in rev-vdW-DF2 (solid SiO2), 573 K in r²SCAN+rVV10 (solid SiO2), 598 K in optB88-vdW (solid SiO2) and 498 K in RPBE (solid SiO2), and only the favouring of that solid keeps this from counting. How much of it would form wasn't calculated. MoO2Br or SiO leaves as fast as its vapour pressure in the model allows at 550 to 650 °C in rev-vdW-DF2; 500 to 550 °C in r²SCAN+rVV10; 500 to 650 °C in optB88-vdW; 425 to 550 °C in RPBE. That rate is an upper bound, and the pressure can be several powers of ten off, so any etching, onset or end of growth there is unsure. Such swings need the model's uniform layer, and may not be real.", "rev-vdW-DF2": 898.0, "optB88-vdW": 923.0, "RPBE": 773.0}, {"member": "MoO2Cl2", "note": "None up to 923 K in r²SCAN+rVV10. The cycles already deposit from 498 K in rev-vdW-DF2 (solid SiO2), 573 K in r²SCAN+rVV10 (solid SiO2), 573 K in optB88-vdW (solid SiO2) and 498 K in RPBE (solid SiO2), and only the favouring of that solid keeps this from counting. How much of it would form wasn't calculated. MoO2Cl or SiO leaves as fast as its vapour pressure in the model allows at 450 and 550 to 650 °C in rev-vdW-DF2; 500 to 525 °C in r²SCAN+rVV10; 500 and 550 to 650 °C in optB88-vdW; 425 to 550 °C in RPBE. That rate is an upper bound, and the pressure can be several powers of ten off, so any etching, onset or end of growth there is unsure. In rev-vdW-DF2 at 400 °C a dose converts or removes nearly all of the main solid in the one layer within reach, so with a deeper reach it might go on.", "rev-vdW-DF2": 898.0, "optB88-vdW": 923.0, "RPBE": 773.0}, {"member": "MoOCl4", "note": "None up to 923 K in RPBE. With shared crowding, none. The cycles already deposit from 623 K in rev-vdW-DF2 (solid SiO2), and only the favouring of that solid keeps this from counting. How much of it would form wasn't calculated. At 400 °C rev-vdW-DF2 favours solid MoO2 after MoOCl4, by 0.55 eV an atom; and SiO2 after SiH4, by 1.59 eV an atom; and SiO2 after H2, by 0.86 eV an atom. The model keeps such atoms on top, for another dose to remove, so a real film may be less pure, or that solid. MoOCl3 or SiO leaves as fast as its vapour pressure in the model allows at 550 to 650 °C in rev-vdW-DF2; 50 and 550 to 650 °C in optB88-vdW; 425 to 525 °C in RPBE. That rate is an upper bound, and the pressure can be several powers of ten off, so any etching, onset or end of growth there is unsure.", "rev-vdW-DF2": 648.0, "r²SCAN+rVV10": 748.0, "optB88-vdW": 648.0}], "agreement": {"margin": 25.0, "all methods but RPBE": {"on_each_member's_sign": {"agree": 10, "disagree": 0}, "on_each_pair's_order": {"agree": 31, "disagree": 4, "too_close_to_tell": 8}}, "all methods": {"on_each_member's_sign": {"agree": 10, "disagree": 0}, "on_each_pair's_order": {"agree": 30, "disagree": 4, "too_close_to_tell": 9}}, "optB88-vdW against rev-vdW-DF2": {"on_each_member's_sign": {"agree": 9, "disagree": 0}, "on_each_pair's_order": {"agree": 30, "disagree": 0, "too_close_to_tell": 6}, "mean_difference": 11.1, "mean_absolute_difference_as_percent_of_the_mean_size": 3.8, "mean_absolute_difference_in_changes_between_members_as_percent_of_their_mean_size": 15.4}, "r²SCAN+rVV10 against rev-vdW-DF2": {"on_each_member's_sign": {"agree": 8, "disagree": 0}, "on_each_pair's_order": {"agree": 17, "disagree": 4, "too_close_to_tell": 7}, "mean_difference": 100.0, "mean_absolute_difference_as_percent_of_the_mean_size": 21.5, "mean_absolute_difference_in_changes_between_members_as_percent_of_their_mean_size": 78.4}, "RPBE against rev-vdW-DF2": {"on_each_member's_sign": {"agree": 7, "disagree": 0}, "on_each_pair's_order": {"agree": 17, "disagree": 0, "too_close_to_tell": 4}, "mean_difference": -60.7, "mean_absolute_difference_as_percent_of_the_mean_size": 15.1, "mean_absolute_difference_in_changes_between_members_as_percent_of_their_mean_size": 35.3}}}, {"quantity": "the lowest temperature at which the precursor by itself goes on depositing its metal, or a carbide, nitride, oxide or phosphide of it, in K", "methods_and_checks": ["Our own mean-field simulations of thermal ALD on one face of the film, every 25 °C from 50 to 650 °C, with rate constants from plane-wave DFT: rev-vdW-DF2's structures and vibrations, and each functional's single points. Doses are 10 Pa of the precursor for 2 s and 100 Pa of each co-reactant for 10 s. optB88-vdW is close kin to rev-vdW-DF2, and RPBE has no dispersion, which can give a molecule a false barrier to landing. The model has only the film's own surface and buries free carbon only where a quantity says so, so it can miss the decomposition that ends a real window. It assumes that by-products never return, so that an uphill cycle can run, that a dose of Si or B limits itself, and that just one layer of a compound film can react in a cycle, and mixes freely. It also assumes that H and a co-reactant's own species don't crowd the precursor's, though in DFT's layers they do. Many windows rest on that, so a note gives rev-vdW-DF2's value with shared crowding where it differs. Each cycle has its own list of steps, whose choice can change a carbon-bearing precursor's growth hundreds of times, and decide whether there is any. A full layer can jam, since a step's products need their whole size in it, which can give a false lack of growth. Growth can be very sensitive to those sizes: making one residue 7% smaller cut one cycle's a hundredfold, and giving fragments that differ only in H their own sizes, in place of one, moved some onsets by over 200 K, in several functionals alike. Growth counts as the film's where it's near its composition, the precursor doesn't go on depositing with its residues, and no one foreign solid stays favoured, with over one atom a nm² of its foreign elements on the face, through all the doses (in unlimited growth, the precursor's) of the last cycle, or of most of the last ones where they swing. One usually is after some dose, so a real film may be impure. Growth doesn't count as self-limited where a longer dose of the precursor, or of a co-reactant with Al or Zn, was found to raise the deposit steeply, to several layers. All four functionals put every checked deposition from a halide, a carbonyl or RuO4 too far uphill, by about half of its enthalpy's mean size, so a lack of growth, or etching, may be false even where they agree. This model missed our pass mark against published processes (70% of each outcome right, and temperatures within 50 K, better than guessing their median and 75% in order). So did an earlier version, whose cases guided its changes. It ran at its own doses, on flat faces, and is fitted to no case, but wasn't built blind to any. Growth counted, self-limited or not, at any temperature that the paper tried, unless one foreign solid stayed favoured. The figures are rev-vdW-DF2's. Its new cases are too few for a pass. Of 6 processes that grew the metal, it grew it in 3, but all of those are just old cases with one more dose. In 6 that grew an oxide or a nitride, it grew no metal, but nothing else either. For 7 precursors, its temperatures of decomposition were a mean 219 K from the published ones (42% of the absolute temperature; +162 K with its sign), or 120 K (23%; +40 K) if their carbon can become graphite, against 85 K for guessing their median. Many of the published ones are only upper bounds, and one is disputed. On the old cases, which are no test of the changes, it grew the metal in 19 of the 24 that did (RPBE in 4, and rev-vdW-DF2 in 2 if every adsorbate crowds every other), and wrongly in 3 of the 11 that didn't. It was off by 78 K (16%; +58 K) in 18 lowest reported temperatures of growth, against 47 K for guessing, and by 267 K (50%; +255 K) in 8 of decomposition, or 126 K (24%; +37 K) with graphite, against 86 K. Temperatures outside 50 to 650 °C count as those ends, and without graphite 9 of the 15 precursors didn't decompose below 650 °C. Most of the processes that grew the metal burn the ligands of Ru, Rh or Ir, and none confirms the model's growth from a chloride, or of a silicide or an aluminide. The model also missed our pass mark on published processes for Co, Cu, Ni, Pt, W and four nitrides, with no silicide or aluminide among them. They were listed beforehand, but the model was then changed after runs on closely related cycles, and a few weren't calculated. In rev-vdW-DF2 it grew the metal in 13 of 15 that did (7 if every adsorbate crowds every other, and 4 in RPBE), though two of those were only a Cu precursor's own decomposition. The count stayed at 13 until more of nitrogen's steps were added, which made it 14, but that came after these results had been seen, so the gain is no test. It grew the metal in just 2 of 12 more that had been set aside as poorer tests. It grew a conducting nitride in 2 of 10 that did, and only from 450 °C. Of 28 that gave an oxide, another nitride or nothing, it wrongly grew the conductor in 11 (4 with that crowding), and nothing in 14. With O₂ or O₃ as the only co-reactant, all 12 processes of Co, Cu, Ni and W really gave oxides, but it gave the metal in 7. It was off by a mean 122 K (23% of the absolute temperature; +89 K with its sign) in 11 lowest reported temperatures of growth, most of all on the nitrides, against 79 K for guessing their median. In 11 temperatures of decomposition, many only bounds and none on Cu or Ni, it was off by 264 K (51%; +264 K), or 135 K (26%; +84 K) with graphite, against 66 K. Those figures count as 650 °C the 2 that didn't grow below that, and the 7 that didn't decompose (1 with graphite)."], "members": [{"member": "Mo((CH3)3CN)2(N(CH3)2)2", "note": "No temperature can be given in rev-vdW-DF2, r²SCAN+rVV10 and RPBE. With shared crowding, 923 K. Any metal from the precursor by itself grows at this compound face's rates, though it would soon cover the face, so such growth may be false. The precursor's carbon has no sink in the model's main runs, so any that stays shuts the face, and limits the growth by assumption. A lack of deposition by the precursor alone, or a window's upper end, is therefore no sign that it's stable. In the other limit, if its carbon can also become graphite with no barrier, which may be too easy, the precursor alone first goes on depositing at 400 °C in rev-vdW-DF2. Only bare C atoms and chains become graphite, so any other fragments can jam the face, and delay that by over 100 K. Near or below the simulated amounts of N*, DFT's layers rebuild the face or react, so their saturation is unsure, and a real face may go on reacting.", "optB88-vdW": 898.0}, {"member": "Mo(C6H6)2", "note": "No temperature can be given in rev-vdW-DF2, r²SCAN+rVV10, optB88-vdW and RPBE. The precursor's carbon has no sink in the model's main runs, so any that stays shuts the face, and limits the growth by assumption. A lack of deposition by the precursor alone, or a window's upper end, is therefore no sign that it's stable. In the other limit, if its carbon can also become graphite with no barrier, which may be too easy, the precursor alone first goes on depositing at 475 °C in rev-vdW-DF2. Only bare C atoms and chains become graphite, so any other fragments can jam the face, and delay that by over 100 K."}, {"member": "Mo(CO)6", "note": "No temperature can be given in RPBE. Any metal from the precursor by itself grows at this compound face's rates, though it would soon cover the face, so such growth may be false. The precursor's carbon has no sink in the model's main runs, so any that stays shuts the face, and limits the growth by assumption. A lack of deposition by the precursor alone, or a window's upper end, is therefore no sign that it's stable. Only bare C atoms and chains become graphite, so any other fragments can jam the face, and delay that by over 100 K.", "rev-vdW-DF2": 498.0, "r²SCAN+rVV10": 523.0, "optB88-vdW": 498.0}, {"member": "Mo(N(CH3)2)4", "note": "No temperature can be given in RPBE. Any metal from the precursor by itself grows at this compound face's rates, though it would soon cover the face, so such growth may be false. The precursor's carbon has no sink in the model's main runs, so any that stays shuts the face, and limits the growth by assumption. A lack of deposition by the precursor alone, or a window's upper end, is therefore no sign that it's stable. Only bare C atoms and chains become graphite, so any other fragments can jam the face, and delay that by over 100 K.", "rev-vdW-DF2": 498.0, "r²SCAN+rVV10": 523.0, "optB88-vdW": 473.0}, {"member": "Mo(PF3)6", "note": "None up to 923 K in rev-vdW-DF2, r²SCAN+rVV10, optB88-vdW and RPBE."}, {"member": "MoBr4", "note": "None up to 923 K in r²SCAN+rVV10. Any metal from the precursor by itself grows at this compound face's rates, though it would soon cover the face, so such growth may be false. MoBr3 leaves as fast as its vapour pressure in the model allows at 400 °C in r²SCAN+rVV10. That rate is an upper bound, and the pressure can be several powers of ten off, so any etching, onset or end of growth there is unsure.", "rev-vdW-DF2": 798.0, "optB88-vdW": 798.0, "RPBE": 648.0}, {"member": "MoCl4", "note": "None up to 923 K in rev-vdW-DF2, r²SCAN+rVV10, optB88-vdW and RPBE."}, {"member": "MoCl5", "note": "None up to 923 K in rev-vdW-DF2, r²SCAN+rVV10, optB88-vdW and RPBE."}, {"member": "MoF5", "note": "None up to 923 K in r²SCAN+rVV10 and RPBE. Any metal from the precursor by itself grows at this compound face's rates, though it would soon cover the face, so such growth may be false. That rate is an upper bound, and the pressure can be several powers of ten off, so any etching, onset or end of growth there is unsure.", "rev-vdW-DF2": 698.0, "optB88-vdW": 698.0}, {"member": "MoF6", "note": "None up to 923 K in rev-vdW-DF2, r²SCAN+rVV10, optB88-vdW and RPBE. Near or below the simulated amounts of F*, DFT's layers rebuild the face or react, so their saturation is unsure, and a real face may go on reacting."}, {"member": "MoH2Cp2", "note": "No temperature can be given in rev-vdW-DF2, r²SCAN+rVV10, optB88-vdW and RPBE. As the precursor lands, a ligand already lets go of much of its hold on the metal, so its binding includes that, and its first barriers aren't those of the whole molecule. Whether a search finds such a form is partly chance, and can make similar precursors' binding differ by over 2 eV. The precursor's carbon has no sink in the model's main runs, so any that stays shuts the face, and limits the growth by assumption. A lack of deposition by the precursor alone, or a window's upper end, is therefore no sign that it's stable. In the other limit, if its carbon can also become graphite with no barrier, which may be too easy, the precursor alone first goes on depositing at 575 °C in rev-vdW-DF2. Only bare C atoms and chains become graphite, so any other fragments can jam the face, and delay that by over 100 K."}, {"member": "MoI4", "note": "Any metal from the precursor by itself grows at this compound face's rates, though it would soon cover the face, so such growth may be false. MoI3 leaves as fast as its vapour pressure in the model allows at 400 to 475 °C in rev-vdW-DF2; 425 to 575 °C in r²SCAN+rVV10; 425 to 500 °C in optB88-vdW. That rate is an upper bound, and the pressure can be several powers of ten off, so any etching, onset or end of growth there is unsure. In rev-vdW-DF2 MoI4's dose is over 10,000 times its vapour pressure at 50 to 75 °C, so it would probably just condense there. The model doesn't let it, so any growth there may be false.", "rev-vdW-DF2": 648.0, "r²SCAN+rVV10": 748.0, "optB88-vdW": 648.0, "RPBE": 573.0}, {"member": "MoO2Br2", "note": "None up to 923 K in rev-vdW-DF2, r²SCAN+rVV10, optB88-vdW and RPBE. MoO2Br or SiO leaves as fast as its vapour pressure in the model allows at 550 to 575 °C in rev-vdW-DF2; 500 and 575 °C in optB88-vdW; 425 °C in RPBE. That rate is an upper bound, and the pressure can be several powers of ten off, so any etching, onset or end of growth there is unsure."}, {"member": "MoO2Cl2", "note": "None up to 923 K in rev-vdW-DF2, r²SCAN+rVV10, optB88-vdW and RPBE. SiO leaves as fast as its vapour pressure in the model allows at 550 °C in rev-vdW-DF2; 425 °C in RPBE. That rate is an upper bound, and the pressure can be several powers of ten off, so any etching, onset or end of growth there is unsure."}, {"member": "MoOCl4", "note": "None up to 923 K in rev-vdW-DF2, r²SCAN+rVV10, optB88-vdW and RPBE."}], "agreement": {"margin": 25.0, "all methods but RPBE": {"on_each_member's_sign": {"agree": 5, "disagree": 0}, "on_each_pair's_order": {"agree": 9, "disagree": 0, "too_close_to_tell": 1}}, "all methods": {"on_each_member's_sign": {"agree": 5, "disagree": 0}, "on_each_pair's_order": {"agree": 9, "disagree": 0, "too_close_to_tell": 1}}, "rev-vdW-DF2 against optB88-vdW": {"on_each_member's_sign": {"agree": 5, "disagree": 0}, "on_each_pair's_order": {"agree": 9, "disagree": 0, "too_close_to_tell": 1}, "mean_difference": 5.0, "mean_absolute_difference_as_percent_of_the_mean_size": 0.8, "mean_absolute_difference_in_changes_between_members_as_percent_of_their_mean_size": 5.9}, "r²SCAN+rVV10 against optB88-vdW": {"on_each_member's_sign": {"agree": 3, "disagree": 0}, "on_each_pair's_order": {"agree": 2, "disagree": 0, "too_close_to_tell": 1}, "mean_difference": 58.3, "mean_absolute_difference_as_percent_of_the_mean_size": 10.8, "mean_absolute_difference_in_changes_between_members_as_percent_of_their_mean_size": 42.9}, "RPBE against optB88-vdW": {"on_each_member's_sign": {"agree": 2, "disagree": 0}, "on_each_pair's_order": {"agree": 1, "disagree": 0}, "mean_difference": -112.0, "mean_absolute_difference_as_percent_of_the_mean_size": 15.6}}}, {"quantity": "the lowest temperature at which one dose of the precursor by itself leaves a C atom a nm² in broken ligands, in K", "methods_and_checks": ["Our own mean-field simulations of thermal ALD on one face of the film, every 25 °C from 50 to 650 °C, with rate constants from plane-wave DFT: rev-vdW-DF2's structures and vibrations, and each functional's single points. Doses are 10 Pa of the precursor for 2 s and 100 Pa of each co-reactant for 10 s. optB88-vdW is close kin to rev-vdW-DF2, and RPBE has no dispersion, which can give a molecule a false barrier to landing. The model has only the film's own surface and buries free carbon only where a quantity says so, so it can miss the decomposition that ends a real window. It assumes that by-products never return, so that an uphill cycle can run, that a dose of Si or B limits itself, and that just one layer of a compound film can react in a cycle, and mixes freely. It also assumes that H and a co-reactant's own species don't crowd the precursor's, though in DFT's layers they do. Many windows rest on that, so a note gives rev-vdW-DF2's value with shared crowding where it differs. Each cycle has its own list of steps, whose choice can change a carbon-bearing precursor's growth hundreds of times, and decide whether there is any. A full layer can jam, since a step's products need their whole size in it, which can give a false lack of growth. Growth can be very sensitive to those sizes: making one residue 7% smaller cut one cycle's a hundredfold, and giving fragments that differ only in H their own sizes, in place of one, moved some onsets by over 200 K, in several functionals alike. Growth counts as the film's where it's near its composition, the precursor doesn't go on depositing with its residues, and no one foreign solid stays favoured, with over one atom a nm² of its foreign elements on the face, through all the doses (in unlimited growth, the precursor's) of the last cycle, or of most of the last ones where they swing. One usually is after some dose, so a real film may be impure. Growth doesn't count as self-limited where a longer dose of the precursor, or of a co-reactant with Al or Zn, was found to raise the deposit steeply, to several layers. All four functionals put every checked deposition from a halide, a carbonyl or RuO4 too far uphill, by about half of its enthalpy's mean size, so a lack of growth, or etching, may be false even where they agree. This model missed our pass mark against published processes (70% of each outcome right, and temperatures within 50 K, better than guessing their median and 75% in order). So did an earlier version, whose cases guided its changes. It ran at its own doses, on flat faces, and is fitted to no case, but wasn't built blind to any. Growth counted, self-limited or not, at any temperature that the paper tried, unless one foreign solid stayed favoured. The figures are rev-vdW-DF2's. Its new cases are too few for a pass. Of 6 processes that grew the metal, it grew it in 3, but all of those are just old cases with one more dose. In 6 that grew an oxide or a nitride, it grew no metal, but nothing else either. For 7 precursors, its temperatures of decomposition were a mean 219 K from the published ones (42% of the absolute temperature; +162 K with its sign), or 120 K (23%; +40 K) if their carbon can become graphite, against 85 K for guessing their median. Many of the published ones are only upper bounds, and one is disputed. On the old cases, which are no test of the changes, it grew the metal in 19 of the 24 that did (RPBE in 4, and rev-vdW-DF2 in 2 if every adsorbate crowds every other), and wrongly in 3 of the 11 that didn't. It was off by 78 K (16%; +58 K) in 18 lowest reported temperatures of growth, against 47 K for guessing, and by 267 K (50%; +255 K) in 8 of decomposition, or 126 K (24%; +37 K) with graphite, against 86 K. Temperatures outside 50 to 650 °C count as those ends, and without graphite 9 of the 15 precursors didn't decompose below 650 °C. Most of the processes that grew the metal burn the ligands of Ru, Rh or Ir, and none confirms the model's growth from a chloride, or of a silicide or an aluminide. The model also missed our pass mark on published processes for Co, Cu, Ni, Pt, W and four nitrides, with no silicide or aluminide among them. They were listed beforehand, but the model was then changed after runs on closely related cycles, and a few weren't calculated. In rev-vdW-DF2 it grew the metal in 13 of 15 that did (7 if every adsorbate crowds every other, and 4 in RPBE), though two of those were only a Cu precursor's own decomposition. The count stayed at 13 until more of nitrogen's steps were added, which made it 14, but that came after these results had been seen, so the gain is no test. It grew the metal in just 2 of 12 more that had been set aside as poorer tests. It grew a conducting nitride in 2 of 10 that did, and only from 450 °C. Of 28 that gave an oxide, another nitride or nothing, it wrongly grew the conductor in 11 (4 with that crowding), and nothing in 14. With O₂ or O₃ as the only co-reactant, all 12 processes of Co, Cu, Ni and W really gave oxides, but it gave the metal in 7. It was off by a mean 122 K (23% of the absolute temperature; +89 K with its sign) in 11 lowest reported temperatures of growth, most of all on the nitrides, against 79 K for guessing their median. In 11 temperatures of decomposition, many only bounds and none on Cu or Ni, it was off by 264 K (51%; +264 K), or 135 K (26%; +84 K) with graphite, against 66 K. Those figures count as 650 °C the 2 that didn't grow below that, and the 7 that didn't decompose (1 with graphite)."], "members": [{"member": "Mo((CH3)3CN)2(N(CH3)2)2", "note": "None up to 923 K in RPBE. Perhaps lower in rev-vdW-DF2, r²SCAN+rVV10 and optB88-vdW. Any metal from the precursor by itself grows at this compound face's rates, though it would soon cover the face, so such growth may be false. The precursor's carbon has no sink in the model's main runs, so any that stays shuts the face, and limits the growth by assumption. A lack of deposition by the precursor alone, or a window's upper end, is therefore no sign that it's stable. In the other limit, if its carbon can also become graphite with no barrier, which may be too easy, the precursor alone first goes on depositing at 400 °C in rev-vdW-DF2. Only bare C atoms and chains become graphite, so any other fragments can jam the face, and delay that by over 100 K. Near or below the simulated amounts of N*, DFT's layers rebuild the face or react, so their saturation is unsure, and a real face may go on reacting.", "rev-vdW-DF2": 323.0, "r²SCAN+rVV10": 323.0, "optB88-vdW": 323.0}, {"member": "Mo(C6H6)2", "note": "None up to 923 K in RPBE. Perhaps lower in rev-vdW-DF2, r²SCAN+rVV10 and optB88-vdW. The precursor's carbon has no sink in the model's main runs, so any that stays shuts the face, and limits the growth by assumption. A lack of deposition by the precursor alone, or a window's upper end, is therefore no sign that it's stable. In the other limit, if its carbon can also become graphite with no barrier, which may be too easy, the precursor alone first goes on depositing at 475 °C in rev-vdW-DF2. Only bare C atoms and chains become graphite, so any other fragments can jam the face, and delay that by over 100 K.", "rev-vdW-DF2": 323.0, "r²SCAN+rVV10": 323.0, "optB88-vdW": 323.0}, {"member": "Mo(CO)6", "note": "None up to 923 K in RPBE. Any metal from the precursor by itself grows at this compound face's rates, though it would soon cover the face, so such growth may be false. The precursor's carbon has no sink in the model's main runs, so any that stays shuts the face, and limits the growth by assumption. A lack of deposition by the precursor alone, or a window's upper end, is therefore no sign that it's stable. Only bare C atoms and chains become graphite, so any other fragments can jam the face, and delay that by over 100 K.", "rev-vdW-DF2": 748.0, "r²SCAN+rVV10": 748.0, "optB88-vdW": 748.0}, {"member": "Mo(N(CH3)2)4", "note": "None up to 923 K in RPBE. Perhaps lower in rev-vdW-DF2, r²SCAN+rVV10 and optB88-vdW. Any metal from the precursor by itself grows at this compound face's rates, though it would soon cover the face, so such growth may be false. The precursor's carbon has no sink in the model's main runs, so any that stays shuts the face, and limits the growth by assumption. A lack of deposition by the precursor alone, or a window's upper end, is therefore no sign that it's stable. Only bare C atoms and chains become graphite, so any other fragments can jam the face, and delay that by over 100 K.", "rev-vdW-DF2": 323.0, "r²SCAN+rVV10": 323.0, "optB88-vdW": 323.0}, {"member": "MoH2Cp2", "note": "Perhaps lower in rev-vdW-DF2, r²SCAN+rVV10, optB88-vdW and RPBE. As the precursor lands, a ligand already lets go of much of its hold on the metal, so its binding includes that, and its first barriers aren't those of the whole molecule. Whether a search finds such a form is partly chance, and can make similar precursors' binding differ by over 2 eV. The precursor's carbon has no sink in the model's main runs, so any that stays shuts the face, and limits the growth by assumption. A lack of deposition by the precursor alone, or a window's upper end, is therefore no sign that it's stable. In the other limit, if its carbon can also become graphite with no barrier, which may be too easy, the precursor alone first goes on depositing at 575 °C in rev-vdW-DF2. Only bare C atoms and chains become graphite, so any other fragments can jam the face, and delay that by over 100 K.", "rev-vdW-DF2": 323.0, "r²SCAN+rVV10": 323.0, "optB88-vdW": 323.0, "RPBE": 323.0}], "agreement": {"margin": 25.0, "all methods but RPBE": {"on_each_member's_sign": {"agree": 5, "disagree": 0}, "on_each_pair's_order": {"agree": 4, "disagree": 0, "too_close_to_tell": 6}}, "all methods": {"on_each_member's_sign": {"agree": 5, "disagree": 0}, "on_each_pair's_order": {"agree": 4, "disagree": 0, "too_close_to_tell": 6}}, "r²SCAN+rVV10 against rev-vdW-DF2": {"on_each_member's_sign": {"agree": 5, "disagree": 0}, "on_each_pair's_order": {"agree": 4, "disagree": 0, "too_close_to_tell": 6}, "mean_difference": 0.0, "mean_absolute_difference_as_percent_of_the_mean_size": 0.0, "mean_absolute_difference_in_changes_between_members_as_percent_of_their_mean_size": 0.0}, "optB88-vdW against rev-vdW-DF2": {"on_each_member's_sign": {"agree": 5, "disagree": 0}, "on_each_pair's_order": {"agree": 4, "disagree": 0, "too_close_to_tell": 6}, "mean_difference": 0.0, "mean_absolute_difference_as_percent_of_the_mean_size": 0.0, "mean_absolute_difference_in_changes_between_members_as_percent_of_their_mean_size": 0.0}}}, {"quantity": "the lowest temperature at which the precursor by itself goes on depositing if its carbon can also become graphite with no barrier, in K", "methods_and_checks": ["Our own mean-field simulations of thermal ALD on one face of the film, every 25 °C from 50 to 650 °C, with rate constants from plane-wave DFT: rev-vdW-DF2's structures and vibrations, and each functional's single points. Doses are 10 Pa of the precursor for 2 s and 100 Pa of each co-reactant for 10 s. optB88-vdW is close kin to rev-vdW-DF2, and RPBE has no dispersion, which can give a molecule a false barrier to landing. The model has only the film's own surface and buries free carbon only where a quantity says so, so it can miss the decomposition that ends a real window. It assumes that by-products never return, so that an uphill cycle can run, that a dose of Si or B limits itself, and that just one layer of a compound film can react in a cycle, and mixes freely. It also assumes that H and a co-reactant's own species don't crowd the precursor's, though in DFT's layers they do. Many windows rest on that, so a note gives rev-vdW-DF2's value with shared crowding where it differs. Each cycle has its own list of steps, whose choice can change a carbon-bearing precursor's growth hundreds of times, and decide whether there is any. A full layer can jam, since a step's products need their whole size in it, which can give a false lack of growth. Growth can be very sensitive to those sizes: making one residue 7% smaller cut one cycle's a hundredfold, and giving fragments that differ only in H their own sizes, in place of one, moved some onsets by over 200 K, in several functionals alike. Growth counts as the film's where it's near its composition, the precursor doesn't go on depositing with its residues, and no one foreign solid stays favoured, with over one atom a nm² of its foreign elements on the face, through all the doses (in unlimited growth, the precursor's) of the last cycle, or of most of the last ones where they swing. One usually is after some dose, so a real film may be impure. Growth doesn't count as self-limited where a longer dose of the precursor, or of a co-reactant with Al or Zn, was found to raise the deposit steeply, to several layers. All four functionals put every checked deposition from a halide, a carbonyl or RuO4 too far uphill, by about half of its enthalpy's mean size, so a lack of growth, or etching, may be false even where they agree. This model missed our pass mark against published processes (70% of each outcome right, and temperatures within 50 K, better than guessing their median and 75% in order). So did an earlier version, whose cases guided its changes. It ran at its own doses, on flat faces, and is fitted to no case, but wasn't built blind to any. Growth counted, self-limited or not, at any temperature that the paper tried, unless one foreign solid stayed favoured. The figures are rev-vdW-DF2's. Its new cases are too few for a pass. Of 6 processes that grew the metal, it grew it in 3, but all of those are just old cases with one more dose. In 6 that grew an oxide or a nitride, it grew no metal, but nothing else either. For 7 precursors, its temperatures of decomposition were a mean 219 K from the published ones (42% of the absolute temperature; +162 K with its sign), or 120 K (23%; +40 K) if their carbon can become graphite, against 85 K for guessing their median. Many of the published ones are only upper bounds, and one is disputed. On the old cases, which are no test of the changes, it grew the metal in 19 of the 24 that did (RPBE in 4, and rev-vdW-DF2 in 2 if every adsorbate crowds every other), and wrongly in 3 of the 11 that didn't. It was off by 78 K (16%; +58 K) in 18 lowest reported temperatures of growth, against 47 K for guessing, and by 267 K (50%; +255 K) in 8 of decomposition, or 126 K (24%; +37 K) with graphite, against 86 K. Temperatures outside 50 to 650 °C count as those ends, and without graphite 9 of the 15 precursors didn't decompose below 650 °C. Most of the processes that grew the metal burn the ligands of Ru, Rh or Ir, and none confirms the model's growth from a chloride, or of a silicide or an aluminide. The model also missed our pass mark on published processes for Co, Cu, Ni, Pt, W and four nitrides, with no silicide or aluminide among them. They were listed beforehand, but the model was then changed after runs on closely related cycles, and a few weren't calculated. In rev-vdW-DF2 it grew the metal in 13 of 15 that did (7 if every adsorbate crowds every other, and 4 in RPBE), though two of those were only a Cu precursor's own decomposition. The count stayed at 13 until more of nitrogen's steps were added, which made it 14, but that came after these results had been seen, so the gain is no test. It grew the metal in just 2 of 12 more that had been set aside as poorer tests. It grew a conducting nitride in 2 of 10 that did, and only from 450 °C. Of 28 that gave an oxide, another nitride or nothing, it wrongly grew the conductor in 11 (4 with that crowding), and nothing in 14. With O₂ or O₃ as the only co-reactant, all 12 processes of Co, Cu, Ni and W really gave oxides, but it gave the metal in 7. It was off by a mean 122 K (23% of the absolute temperature; +89 K with its sign) in 11 lowest reported temperatures of growth, most of all on the nitrides, against 79 K for guessing their median. In 11 temperatures of decomposition, many only bounds and none on Cu or Ni, it was off by 264 K (51%; +264 K), or 135 K (26%; +84 K) with graphite, against 66 K. Those figures count as 650 °C the 2 that didn't grow below that, and the 7 that didn't decompose (1 with graphite)."], "members": [{"member": "Mo((CH3)3CN)2(N(CH3)2)2", "note": "No temperature can be given in RPBE. Any metal from the precursor by itself grows at this compound face's rates, though it would soon cover the face, so such growth may be false. The precursor's carbon has no sink in the model's main runs, so any that stays shuts the face, and limits the growth by assumption. A lack of deposition by the precursor alone, or a window's upper end, is therefore no sign that it's stable. In the other limit, if its carbon can also become graphite with no barrier, which may be too easy, the precursor alone first goes on depositing at 400 °C in rev-vdW-DF2. Only bare C atoms and chains become graphite, so any other fragments can jam the face, and delay that by over 100 K. Near or below the simulated amounts of N*, DFT's layers rebuild the face or react, so their saturation is unsure, and a real face may go on reacting.", "rev-vdW-DF2": 673.0, "r²SCAN+rVV10": 873.0, "optB88-vdW": 673.0}, {"member": "Mo(C6H6)2", "note": "No temperature can be given in RPBE. With shared crowding, 723 K. The precursor's carbon has no sink in the model's main runs, so any that stays shuts the face, and limits the growth by assumption. A lack of deposition by the precursor alone, or a window's upper end, is therefore no sign that it's stable. In the other limit, if its carbon can also become graphite with no barrier, which may be too easy, the precursor alone first goes on depositing at 475 °C in rev-vdW-DF2. Only bare C atoms and chains become graphite, so any other fragments can jam the face, and delay that by over 100 K.", "rev-vdW-DF2": 748.0, "r²SCAN+rVV10": 823.0, "optB88-vdW": 748.0}, {"member": "Mo(CO)6", "note": "No temperature can be given in RPBE. Any metal from the precursor by itself grows at this compound face's rates, though it would soon cover the face, so such growth may be false. The precursor's carbon has no sink in the model's main runs, so any that stays shuts the face, and limits the growth by assumption. A lack of deposition by the precursor alone, or a window's upper end, is therefore no sign that it's stable. Only bare C atoms and chains become graphite, so any other fragments can jam the face, and delay that by over 100 K.", "rev-vdW-DF2": 498.0, "r²SCAN+rVV10": 523.0, "optB88-vdW": 498.0}, {"member": "Mo(N(CH3)2)4", "note": "No temperature can be given in RPBE. Any metal from the precursor by itself grows at this compound face's rates, though it would soon cover the face, so such growth may be false. The precursor's carbon has no sink in the model's main runs, so any that stays shuts the face, and limits the growth by assumption. A lack of deposition by the precursor alone, or a window's upper end, is therefore no sign that it's stable. Only bare C atoms and chains become graphite, so any other fragments can jam the face, and delay that by over 100 K.", "rev-vdW-DF2": 498.0, "r²SCAN+rVV10": 523.0, "optB88-vdW": 473.0}, {"member": "MoH2Cp2", "note": "No temperature can be given in r²SCAN+rVV10. As the precursor lands, a ligand already lets go of much of its hold on the metal, so its binding includes that, and its first barriers aren't those of the whole molecule. Whether a search finds such a form is partly chance, and can make similar precursors' binding differ by over 2 eV. The precursor's carbon has no sink in the model's main runs, so any that stays shuts the face, and limits the growth by assumption. A lack of deposition by the precursor alone, or a window's upper end, is therefore no sign that it's stable. In the other limit, if its carbon can also become graphite with no barrier, which may be too easy, the precursor alone first goes on depositing at 575 °C in rev-vdW-DF2. Only bare C atoms and chains become graphite, so any other fragments can jam the face, and delay that by over 100 K.", "rev-vdW-DF2": 848.0, "optB88-vdW": 873.0, "RPBE": 823.0}], "agreement": {"margin": 25.0, "all methods but RPBE": {"on_each_member's_sign": {"agree": 5, "disagree": 0}, "on_each_pair's_order": {"agree": 8, "disagree": 1, "too_close_to_tell": 1}}, "all methods": {"on_each_member's_sign": {"agree": 5, "disagree": 0}, "on_each_pair's_order": {"agree": 8, "disagree": 1, "too_close_to_tell": 1}}, "optB88-vdW against rev-vdW-DF2": {"on_each_member's_sign": {"agree": 5, "disagree": 0}, "on_each_pair's_order": {"agree": 9, "disagree": 0, "too_close_to_tell": 1}, "mean_difference": 0.0, "mean_absolute_difference_as_percent_of_the_mean_size": 1.5, "mean_absolute_difference_in_changes_between_members_as_percent_of_their_mean_size": 10.5}, "r²SCAN+rVV10 against rev-vdW-DF2": {"on_each_member's_sign": {"agree": 4, "disagree": 0}, "on_each_pair's_order": {"agree": 4, "disagree": 1, "too_close_to_tell": 1}, "mean_difference": 81.2, "mean_absolute_difference_as_percent_of_the_mean_size": 13.4, "mean_absolute_difference_in_changes_between_members_as_percent_of_their_mean_size": 62.2}}}, {"quantity": "the width of the film's window of self-limited growth up to 400 °C, in K (25 for each temperature in it)", "methods_and_checks": ["Our own mean-field simulations of thermal ALD on one face of the film, every 25 °C from 50 to 650 °C, with rate constants from plane-wave DFT: rev-vdW-DF2's structures and vibrations, and each functional's single points. Doses are 10 Pa of the precursor for 2 s and 100 Pa of each co-reactant for 10 s. optB88-vdW is close kin to rev-vdW-DF2, and RPBE has no dispersion, which can give a molecule a false barrier to landing. The model has only the film's own surface and buries free carbon only where a quantity says so, so it can miss the decomposition that ends a real window. It assumes that by-products never return, so that an uphill cycle can run, that a dose of Si or B limits itself, and that just one layer of a compound film can react in a cycle, and mixes freely. It also assumes that H and a co-reactant's own species don't crowd the precursor's, though in DFT's layers they do. Many windows rest on that, so a note gives rev-vdW-DF2's value with shared crowding where it differs. Each cycle has its own list of steps, whose choice can change a carbon-bearing precursor's growth hundreds of times, and decide whether there is any. A full layer can jam, since a step's products need their whole size in it, which can give a false lack of growth. Growth can be very sensitive to those sizes: making one residue 7% smaller cut one cycle's a hundredfold, and giving fragments that differ only in H their own sizes, in place of one, moved some onsets by over 200 K, in several functionals alike. Growth counts as the film's where it's near its composition, the precursor doesn't go on depositing with its residues, and no one foreign solid stays favoured, with over one atom a nm² of its foreign elements on the face, through all the doses (in unlimited growth, the precursor's) of the last cycle, or of most of the last ones where they swing. One usually is after some dose, so a real film may be impure. Growth doesn't count as self-limited where a longer dose of the precursor, or of a co-reactant with Al or Zn, was found to raise the deposit steeply, to several layers. All four functionals put every checked deposition from a halide, a carbonyl or RuO4 too far uphill, by about half of its enthalpy's mean size, so a lack of growth, or etching, may be false even where they agree. This model missed our pass mark against published processes (70% of each outcome right, and temperatures within 50 K, better than guessing their median and 75% in order). So did an earlier version, whose cases guided its changes. It ran at its own doses, on flat faces, and is fitted to no case, but wasn't built blind to any. Growth counted, self-limited or not, at any temperature that the paper tried, unless one foreign solid stayed favoured. The figures are rev-vdW-DF2's. Its new cases are too few for a pass. Of 6 processes that grew the metal, it grew it in 3, but all of those are just old cases with one more dose. In 6 that grew an oxide or a nitride, it grew no metal, but nothing else either. For 7 precursors, its temperatures of decomposition were a mean 219 K from the published ones (42% of the absolute temperature; +162 K with its sign), or 120 K (23%; +40 K) if their carbon can become graphite, against 85 K for guessing their median. Many of the published ones are only upper bounds, and one is disputed. On the old cases, which are no test of the changes, it grew the metal in 19 of the 24 that did (RPBE in 4, and rev-vdW-DF2 in 2 if every adsorbate crowds every other), and wrongly in 3 of the 11 that didn't. It was off by 78 K (16%; +58 K) in 18 lowest reported temperatures of growth, against 47 K for guessing, and by 267 K (50%; +255 K) in 8 of decomposition, or 126 K (24%; +37 K) with graphite, against 86 K. Temperatures outside 50 to 650 °C count as those ends, and without graphite 9 of the 15 precursors didn't decompose below 650 °C. Most of the processes that grew the metal burn the ligands of Ru, Rh or Ir, and none confirms the model's growth from a chloride, or of a silicide or an aluminide. The model also missed our pass mark on published processes for Co, Cu, Ni, Pt, W and four nitrides, with no silicide or aluminide among them. They were listed beforehand, but the model was then changed after runs on closely related cycles, and a few weren't calculated. In rev-vdW-DF2 it grew the metal in 13 of 15 that did (7 if every adsorbate crowds every other, and 4 in RPBE), though two of those were only a Cu precursor's own decomposition. The count stayed at 13 until more of nitrogen's steps were added, which made it 14, but that came after these results had been seen, so the gain is no test. It grew the metal in just 2 of 12 more that had been set aside as poorer tests. It grew a conducting nitride in 2 of 10 that did, and only from 450 °C. Of 28 that gave an oxide, another nitride or nothing, it wrongly grew the conductor in 11 (4 with that crowding), and nothing in 14. With O₂ or O₃ as the only co-reactant, all 12 processes of Co, Cu, Ni and W really gave oxides, but it gave the metal in 7. It was off by a mean 122 K (23% of the absolute temperature; +89 K with its sign) in 11 lowest reported temperatures of growth, most of all on the nitrides, against 79 K for guessing their median. In 11 temperatures of decomposition, many only bounds and none on Cu or Ni, it was off by 264 K (51%; +264 K), or 135 K (26%; +84 K) with graphite, against 66 K. Those figures count as 650 °C the 2 that didn't grow below that, and the 7 that didn't decompose (1 with graphite)."], "members": [{"member": "Mo((CH3)3CN)2(N(CH3)2)2", "note": "Any metal from the precursor by itself grows at this compound face's rates, though it would soon cover the face, so such growth may be false. The precursor's carbon has no sink in the model's main runs, so any that stays shuts the face, and limits the growth by assumption. A lack of deposition by the precursor alone, or a window's upper end, is therefore no sign that it's stable. In the other limit, if its carbon can also become graphite with no barrier, which may be too easy, the precursor alone first goes on depositing at 400 °C in rev-vdW-DF2. Only bare C atoms and chains become graphite, so any other fragments can jam the face, and delay that by over 100 K. Near or below the simulated amounts of N*, DFT's layers rebuild the face or react, so their saturation is unsure, and a real face may go on reacting.", "rev-vdW-DF2": 0.0, "r²SCAN+rVV10": 0.0, "optB88-vdW": 0.0, "RPBE": 0.0}, {"member": "Mo(C6H6)2", "note": "The model keeps such atoms on top, for another dose to remove, so a real film may be less pure, or that solid. The precursor's carbon has no sink in the model's main runs, so any that stays shuts the face, and limits the growth by assumption. A lack of deposition by the precursor alone, or a window's upper end, is therefore no sign that it's stable. In the other limit, if its carbon can also become graphite with no barrier, which may be too easy, the precursor alone first goes on depositing at 475 °C in rev-vdW-DF2. Only bare C atoms and chains become graphite, so any other fragments can jam the face, and delay that by over 100 K. ", "optB88-vdW": 0.0, "RPBE": 0.0}, {"member": "Mo(CO)6", "note": "Any metal from the precursor by itself grows at this compound face's rates, though it would soon cover the face, so such growth may be false. The precursor's carbon has no sink in the model's main runs, so any that stays shuts the face, and limits the growth by assumption. A lack of deposition by the precursor alone, or a window's upper end, is therefore no sign that it's stable. Only bare C atoms and chains become graphite, so any other fragments can jam the face, and delay that by over 100 K.", "rev-vdW-DF2": 0.0, "r²SCAN+rVV10": 0.0, "optB88-vdW": 0.0, "RPBE": 0.0}, {"member": "Mo(N(CH3)2)4", "note": "Any metal from the precursor by itself grows at this compound face's rates, though it would soon cover the face, so such growth may be false. The precursor's carbon has no sink in the model's main runs, so any that stays shuts the face, and limits the growth by assumption. A lack of deposition by the precursor alone, or a window's upper end, is therefore no sign that it's stable. Only bare C atoms and chains become graphite, so any other fragments can jam the face, and delay that by over 100 K. Growth counts as self-limited at 525 to 650 °C in rev-vdW-DF2; 525 to 650 °C in r²SCAN+rVV10; 475 to 650 °C in optB88-vdW, though it's unlimited at a lower temperature. Only thresholds tell the two apart, so it may still rise in step with the dose.", "rev-vdW-DF2": 0.0, "r²SCAN+rVV10": 0.0, "optB88-vdW": 0.0, "RPBE": 0.0}, {"member": "Mo(PF3)6", "rev-vdW-DF2": 0.0, "r²SCAN+rVV10": 0.0, "optB88-vdW": 0.0, "RPBE": 0.0}, {"member": "MoBr4", "note": "With shared crowding, 50 K. Any metal from the precursor by itself grows at this compound face's rates, though it would soon cover the face, so such growth may be false. That rate is an upper bound, and the pressure can be several powers of ten off, so any etching, onset or end of growth there is unsure."}, {"member": "MoCl4", "note": "With shared crowding, 175 K. That rate is an upper bound, and the pressure can be several powers of ten off, so any etching, onset or end of growth there is unsure. At 175 °C in rev-vdW-DF2; 175 °C in optB88-vdW the cycles don't settle, but swing, and their mean is given. Such swings need the model's uniform layer, and may not be real."}, {"member": "MoCl5", "note": "The model keeps such atoms on top, for another dose to remove, so a real film may be less pure, or that solid. MoCl4 leaves as fast as its vapour pressure in the model allows at 50 to 75 °C in optB88-vdW. That rate is an upper bound, and the pressure can be several powers of ten off, so any etching, onset or end of growth there is unsure. In rev-vdW-DF2 at 100 to 400 °C a dose converts or removes nearly all of the main solid in the one layer within reach, so with a deeper reach it might go on.", "rev-vdW-DF2": 175.0, "r²SCAN+rVV10": 0.0, "optB88-vdW": 175.0, "RPBE": 0.0}, {"member": "MoF5", "note": "Any metal from the precursor by itself grows at this compound face's rates, though it would soon cover the face, so such growth may be false. That rate is an upper bound, and the pressure can be several powers of ten off, so any etching, onset or end of growth there is unsure. At 75 °C in rev-vdW-DF2 the cycles don't settle, but swing, and their mean is given. Such swings need the model's uniform layer, and may not be real. In rev-vdW-DF2 at 175 to 400 °C a dose converts or removes nearly all of the main solid in the one layer within reach, so with a deeper reach it might go on.", "RPBE": 175.0}, {"member": "MoF6", "note": "At 250 °C rev-vdW-DF2 favours solid MoF3 after MoF6, by 0.34 eV an atom. The model keeps such atoms on top, for another dose to remove, so a real film may be less pure, or that solid. MoF4 or MoF5 leaves as fast as its vapour pressure in the model allows at 125 °C in rev-vdW-DF2; 50 °C in r²SCAN+rVV10; 50 °C in optB88-vdW. That rate is an upper bound, and the pressure can be several powers of ten off, so any etching, onset or end of growth there is unsure. In rev-vdW-DF2 at 100 to 400 °C a dose converts or removes nearly all of the main solid in the one layer within reach, so with a deeper reach it might go on. Near or below the simulated amounts of F*, DFT's layers rebuild the face or react, so their saturation is unsure, and a real face may go on reacting.", "r²SCAN+rVV10": 175.0}, {"member": "MoH2Cp2", "note": "As the precursor lands, a ligand already lets go of much of its hold on the metal, so its binding includes that, and its first barriers aren't those of the whole molecule. Whether a search finds such a form is partly chance, and can make similar precursors' binding differ by over 2 eV. The precursor's carbon has no sink in the model's main runs, so any that stays shuts the face, and limits the growth by assumption. A lack of deposition by the precursor alone, or a window's upper end, is therefore no sign that it's stable. In the other limit, if its carbon can also become graphite with no barrier, which may be too easy, the precursor alone first goes on depositing at 575 °C in rev-vdW-DF2. Only bare C atoms and chains become graphite, so any other fragments can jam the face, and delay that by over 100 K.", "rev-vdW-DF2": 0.0, "r²SCAN+rVV10": 0.0, "optB88-vdW": 0.0, "RPBE": 0.0}, {"member": "MoI4", "note": "With shared crowding, 0 K. Any metal from the precursor by itself grows at this compound face's rates, though it would soon cover the face, so such growth may be false. MoI3 leaves as fast as its vapour pressure in the model allows at 400 to 475 °C in rev-vdW-DF2; 425 to 575 °C in r²SCAN+rVV10; 425 to 500 °C in optB88-vdW. That rate is an upper bound, and the pressure can be several powers of ten off, so any etching, onset or end of growth there is unsure. In rev-vdW-DF2 MoI4's dose is over 10,000 times its vapour pressure at 50 to 75 °C, so it would probably just condense there. The model doesn't let it, so any growth there may be false.", "r²SCAN+rVV10": 0.0}, {"member": "MoO2Br2", "note": "MoO2Br or SiO leaves as fast as its vapour pressure in the model allows at 550 to 650 °C in rev-vdW-DF2; 500 to 550 °C in r²SCAN+rVV10; 500 to 650 °C in optB88-vdW; 425 to 550 °C in RPBE. That rate is an upper bound, and the pressure can be several powers of ten off, so any etching, onset or end of growth there is unsure. Such swings need the model's uniform layer, and may not be real.", "rev-vdW-DF2": 0.0, "r²SCAN+rVV10": 0.0, "optB88-vdW": 0.0, "RPBE": 0.0}, {"member": "MoO2Cl2", "note": "MoO2Cl or SiO leaves as fast as its vapour pressure in the model allows at 450 and 550 to 650 °C in rev-vdW-DF2; 500 to 525 °C in r²SCAN+rVV10; 500 and 550 to 650 °C in optB88-vdW; 425 to 550 °C in RPBE. That rate is an upper bound, and the pressure can be several powers of ten off, so any etching, onset or end of growth there is unsure. In rev-vdW-DF2 at 400 °C a dose converts or removes nearly all of the main solid in the one layer within reach, so with a deeper reach it might go on.", "rev-vdW-DF2": 0.0, "r²SCAN+rVV10": 0.0, "optB88-vdW": 0.0, "RPBE": 0.0}, {"member": "MoOCl4", "note": "With shared crowding, 0 K. At 400 °C rev-vdW-DF2 favours solid MoO2 after MoOCl4, by 0.55 eV an atom; and SiO2 after SiH4, by 1.59 eV an atom; and SiO2 after H2, by 0.86 eV an atom. The model keeps such atoms on top, for another dose to remove, so a real film may be less pure, or that solid. MoOCl3 or SiO leaves as fast as its vapour pressure in the model allows at 550 to 650 °C in rev-vdW-DF2; 50 and 550 to 650 °C in optB88-vdW; 425 to 525 °C in RPBE. That rate is an upper bound, and the pressure can be several powers of ten off, so any etching, onset or end of growth there is unsure.", "r²SCAN+rVV10": 0.0, "RPBE": 0.0}]}]}